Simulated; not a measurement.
{"subject": "Diffusion of Sn along the coincidence interface of Cu(111) with bcc Ta(110)", "series": ["Solutes and the host's own atoms diffusing along the coincidence interface of Cu(111) with bcc Ta(110), in which the moving element changes", "Diffusion of Sn along interfaces of Cu (fcc), in which the liner or cap changes"], "method": "Plane-wave PAW r²SCAN, at a cutoff of 450 eV, with no spin–orbit coupling, zero-point energy, tunnelling or entropy. The periodic cell has 138 sites and one defect, 8.8 Å from its images. Its size is fixed, as are the atoms at its second interface, 14.7 Å away through the Cu and 9.3 Å on the other side. The perfect crystal's cell has 108 sites, and meshes that are about as dense. A learned potential proposed the defect's forms and the hops between them, some of several atoms at once, from 4.5 Å into the Cu, where heights are negative, to 1.0 Å beyond the interface. The guest wasn't tried on the sites of the Ta or inside that, where it may lie lower. An optimiser of ours then relaxed on r²SCAN's forces the forms that might be lowest, and the forms and saddles of the lowest routes, aiming at 0.03 eV/Å, on 5 k-points and with a Gaussian smearing of 0.25 eV. Those runs had no spin. It passed by those of the host's hops that the potential, corrected by the case's DFT results, put about 0.3 eV or more under their route's top. For some lesser hop it found only a path that stays under the route's top, and no saddle. Hops in which atoms pass from site to site in a ring round the cell were left out. Each relaxed hop was traced from end to end, in steps that move no atom by more than about 1 Å, so a short one may have no points but its ends and its top. No frequencies were calculated. Each energy is a single point on 31 k-points, with a search for lower electronic states, extrapolated from a smearing of 0.15 eV. There the program solves a few k-points and interpolates to the rest, and the search's trials take a coarser mesh. The other methods are such single points on r²SCAN's deciding structures, on 31 k-points, scaled to their own volume of Cu: PBEsol (360 eV, lengths × 0.9964) and RPBE (360 eV, lengths × 1.0269). Lengths, charges and moments are r²SCAN's. A route is a chain of hops that carries Sn on without end, at least partly along the named direction, and its migration barrier is its highest point over that defect's lowest form. A guest and its vacancy or extra atom travel together, within about half the cell's width, so routes on which they part are left out. Each activation energy counts from the lowest state in its own cell, so where the interface binds the mover it can have a higher one than the crystal and still carry more. An activation energy adds the cost of forming that defect from the lowest state of Sn in the same cell, with the host's atoms taken from or given to the perfect crystal.", "known_errors": "In random cases without a gap, a second search, twice as hard and on another potential, changed the easiest direction's value by 0.03 eV on average (2% of the mean value), and by over 0.1 eV in 4 of 32, and the other direction's by 0.02 eV on average (1% of the mean value), and by over 0.1 eV in 3 of 32. In tests, mostly of metals' grain boundaries, a new search in a cell of about twice the area changed the easiest direction's value by 0.15 eV on average (8% of the mean value), and by over 0.1 eV in 7 of 12, and the other direction's by 0.13 eV on average (6% of the mean value), and by over 0.1 eV in 3 of 11. One ordered boundary or interface at 0 K isn't a real one, which is more disordered and has many routes.", "lab_check": "This sort missed its lab check, of activation energies along wires' interfaces. Differences between liners or caps were off by 0.39 eV, or 128% of their measured size. Real liners and caps are often amorphous, and ours are crystals.", "clean_interface": {"method": "r²SCAN", "surface_cells_of_wire_and_partner": [14, 10], "angle_between_their_shortest_lattice_vectors_deg": 10.2, "wire_strain_percent": 0, "partner_principal_strains_percent": [3.1, -2.7], "wire_thickness_A": 14.7, "partner_thickness_A": 9.2, "wire_atoms_in_a_full_layer": 14, "wire_atoms_added_at_the_interface": 0, "wires_outer_layers": [{"atoms": 14, "spacing_from_the_partners_first_layer_A": 2.31}], "pairs_across_the_interface": {"Cu-Ta": {"shortest_A": 2.53, "within_3.62_A": {"pairs_per_nm2": 58.1, "mean_A": 2.99}}}, "work_of_separation_J_m2": 3.49, "work_of_parting_one_layer_within_the_wire_J_m2": 3.08, "found_by": "learned potentials' searches over translations and the number of the wire's atoms, with the lowest forms relaxed in r²SCAN. The orientation and termination were chosen, and the interface was kept sharp."}, "doubts": ["Some of these results are doubtful; see the notes after them."], "in_the_perfect_crystal": [{"defect": "Sn on a site", "searched": {"PET-MAD": {"starts": 5, "forms": 1}, "r²SCAN": {"forms": 1}}, "forms": [{"form": "A", "Sn": {"neighbours_A": {"Cu": [2.61, 2.61, 2.61, 2.61, 2.61, 2.62, 2.62, 2.62, 2.62, 2.62, 2.62, 2.62]}, "next_atom_beyond_those_A": 3.59, "Voronoi_volume_A3": 12.7, "from_the_nearest_Cu_site_A": 0.0, "Bader_charge_e": 0.35}, "over_the_lowest_form_eV": {"r²SCAN": 0.0}}], "lowest_form_over_the_lowest_state_of_Sn_here_eV": {"r²SCAN": 0.0, "PBEsol": 0.0, "RPBE": 0.0}}, {"defect": "Sn in place of Cu, with one Cu vacancy", "searched": {"PET-MAD": {"starts": 20, "forms": 6, "paths": 10}, "r²SCAN": {"forms": 2, "paths": 2, "further_tops_looked_at": 1}}, "forms": [{"form": "A", "Sn": {"neighbours_A": {"Cu": [2.56, 2.56, 2.56, 2.56, 2.61, 2.61, 2.68, 2.68, 2.68, 2.68, 2.74]}, "next_atom_beyond_those_A": 3.41, "Voronoi_volume_A3": 14.0, "from_the_nearest_Cu_site_A": 0.2, "Bader_charge_e": 0.36}, "emptiest_Cu_site_before_it_was_emptied": {"neighbours_A": {"Cu": [2.53, 2.53, 2.53, 2.53, 2.53, 2.53, 2.53, 2.53, 2.53, 2.53, 2.53, 2.53]}, "next_atom_beyond_those_A": 3.58, "Voronoi_volume_A3": 11.4}, "nearest_atom_to_that_site_now_A": 2.33, "Sn_to_that_A": 2.33, "over_the_lowest_form_eV": {"r²SCAN": 0.0}}, {"form": "B", "Sn": {"neighbours_A": {"Cu": [2.61, 2.61, 2.61, 2.61, 2.61, 2.62, 2.62, 2.62, 2.62, 2.63, 2.63, 2.63]}, "next_atom_beyond_those_A": 3.57, "Voronoi_volume_A3": 12.7, "from_the_nearest_Cu_site_A": 0.02, "Bader_charge_e": 0.35}, "emptiest_Cu_site_before_it_was_emptied": {"neighbours_A": {"Cu": [2.53, 2.53, 2.53, 2.53, 2.53, 2.53, 2.53, 2.53, 2.53, 2.53, 2.53, 2.53]}, "next_atom_beyond_those_A": 3.58, "Voronoi_volume_A3": 11.4}, "nearest_atom_to_that_site_now_A": 2.43, "Sn_to_that_A": 4.36, "over_the_lowest_form_eV": {"r²SCAN": 0.33}}], "lowest_form_over_the_lowest_state_of_Sn_here_eV": {"r²SCAN": 0.82, "PBEsol": 0.91, "RPBE": 0.72}, "main_hops": [{"hop": 1, "between_forms": ["A", "A"], "atoms_that_move_A": [["Sn", 2.13]], "Sn_at_the_top": {"neighbours_A": {"Cu": [2.45, 2.45, 2.45, 2.45, 2.79, 2.79, 2.79, 2.79]}, "next_atom_beyond_those_A": 3.32, "Voronoi_volume_A3": 15.6, "Bader_charge_e": 0.43}, "top_over_its_two_ends_eV": {"r²SCAN": [0.51, 0.51]}, "top_over_the_lowest_form_eV": {"r²SCAN": 0.51}}, {"hop": 2, "between_forms": ["A", "B"], "atoms_that_move_A": [["Cu", 2.42]], "Cu_at_the_top": {"neighbours_A": {"Cu": [2.33, 2.34, 2.35, 2.35]}, "next_atom_beyond_those_A": 2.73, "Voronoi_volume_A3": 14.5, "Bader_charge_e": 0.07}, "top_over_its_two_ends_eV": {"r²SCAN": [0.86, 0.52]}, "top_over_the_lowest_form_eV": {"r²SCAN": 0.86}}], "lowest_route_in_any_direction": {"hops_in_a_repeat": 7, "repeat_A": 2.53, "highest_hop": 2, "migration_barrier_eV": {"r²SCAN": 0.86, "PBEsol": 0.86, "RPBE": 0.73}}}, {"defect": "Sn as an interstitial, or on a site beside an interstitial Cu atom", "not_calculated": "The learned potential put this defect's forms, and any routes that it found, over 1 eV above another's."}], "at_the_interface": [{"defect": "Sn on a site", "searched": {"PET-MAD": {"starts": 44, "forms": 28}, "r²SCAN": {"forms": 5}}, "forms": [{"form": "A", "Sn": {"height_A": -1.07, "neighbours_A": {"Cu": [2.58, 2.59, 2.59, 2.61, 2.65, 2.68, 2.74, 2.76, 2.83], "Ta": [2.78, 3.03, 3.15]}, "next_atom_beyond_those_A": 3.25, "Voronoi_volume_A3": 14.5, "from_the_nearest_Cu_site_A": 0.06, "Bader_charge_e": -0.02}, "over_the_lowest_form_eV": {"r²SCAN": 0.0}}, {"form": "B", "Sn": {"height_A": -1.06, "neighbours_A": {"Cu": [2.58, 2.58, 2.6, 2.63, 2.66, 2.7, 2.73, 2.73, 2.81], "Ta": [2.79, 3.03, 3.14]}, "next_atom_beyond_those_A": 3.24, "Voronoi_volume_A3": 14.4, "from_the_nearest_Cu_site_A": 0.08, "Bader_charge_e": -0.03}, "over_the_lowest_form_eV": {"r²SCAN": 0.0}}, {"form": "C", "Sn": {"height_A": -1.07, "neighbours_A": {"Cu": [2.57, 2.59, 2.6, 2.61, 2.62, 2.69, 2.7, 2.78, 2.84], "Ta": [2.81, 3.0, 3.04]}, "next_atom_beyond_those_A": 3.41, "Voronoi_volume_A3": 14.4, "from_the_nearest_Cu_site_A": 0.17, "Bader_charge_e": -0.03}, "over_the_lowest_form_eV": {"r²SCAN": 0.04}}], "lowest_form_over_the_lowest_state_of_Sn_here_eV": {"r²SCAN": 0.0, "PBEsol": 0.0, "RPBE": 0.0}}, {"defect": "Sn in place of Cu, with one Cu vacancy", "searched": {"PET-MAD": {"starts": 292, "forms": 271, "paths": 566}, "r²SCAN": {"forms": 29, "paths": 9, "further_tops_looked_at": 14}}, "forms": [{"form": "A", "Sn": {"height_A": -1.14, "neighbours_A": {"Cu": [2.55, 2.58, 2.58, 2.59, 2.74, 2.82, 2.88, 2.96, 3.16], "Ta": [2.83, 2.97, 3.03]}, "next_atom_beyond_those_A": 3.48, "Voronoi_volume_A3": 16.0, "from_the_nearest_Cu_site_A": 0.32, "Bader_charge_e": -0.06}, "emptiest_Cu_site_before_it_was_emptied": {"height_A": -1.41, "neighbours_A": {"Cu": [2.41, 2.42, 2.43, 2.45, 2.46, 2.49, 2.5, 2.53, 2.62], "Ta": [2.53]}, "next_atom_beyond_those_A": 3.44, "Voronoi_volume_A3": 11.8}, "nearest_atom_to_that_site_now_A": 2.1, "Sn_to_that_A": 2.1, "over_the_lowest_form_eV": {"r²SCAN": 0.0}}, {"form": "B", "Sn": {"height_A": -1.08, "neighbours_A": {"Cu": [2.55, 2.59, 2.6, 2.61, 2.61, 2.72, 2.74, 2.84], "Ta": [2.78, 3.0, 3.14, 3.2]}, "next_atom_beyond_those_A": 3.43, "Voronoi_volume_A3": 15.0, "from_the_nearest_Cu_site_A": 0.12, "Bader_charge_e": -0.08}, "emptiest_Cu_site_before_it_was_emptied": {"height_A": -1.41, "neighbours_A": {"Cu": [2.41, 2.42, 2.43, 2.45, 2.46, 2.49, 2.5, 2.53, 2.62], "Ta": [2.53]}, "next_atom_beyond_those_A": 3.44, "Voronoi_volume_A3": 11.8}, "nearest_atom_to_that_site_now_A": 2.29, "Sn_to_that_A": 2.66, "over_the_lowest_form_eV": {"r²SCAN": 0.01}}, {"form": "C", "Sn": {"height_A": -1.09, "neighbours_A": {"Cu": [2.52, 2.59, 2.6, 2.63, 2.63, 2.72, 2.74, 2.82], "Ta": [2.78, 3.02, 3.13]}, "next_atom_beyond_those_A": 3.23, "Voronoi_volume_A3": 15.2, "from_the_nearest_Cu_site_A": 0.28, "Bader_charge_e": -0.06}, "emptiest_Cu_site_before_it_was_emptied": {"height_A": -1.41, "neighbours_A": {"Cu": [2.42, 2.44, 2.44, 2.45, 2.47, 2.48, 2.49, 2.5, 2.63], "Ta": [2.54]}, "next_atom_beyond_those_A": 3.35, "Voronoi_volume_A3": 11.9}, "nearest_atom_to_that_site_now_A": 2.22, "Sn_to_that_A": 2.24, "over_the_lowest_form_eV": {"r²SCAN": 0.03}}, {"form": "D", "Sn": {"height_A": -1.07, "neighbours_A": {"Cu": [2.58, 2.6, 2.61, 2.64, 2.64, 2.69, 2.73, 2.81, 2.9], "Ta": [2.82, 2.98, 3.03]}, "next_atom_beyond_those_A": 3.41, "Voronoi_volume_A3": 14.6, "from_the_nearest_Cu_site_A": 0.14, "Bader_charge_e": -0.02}, "emptiest_Cu_site_before_it_was_emptied": {"height_A": -1.41, "neighbours_A": {"Cu": [2.41, 2.42, 2.43, 2.45, 2.46, 2.49, 2.5, 2.53, 2.62], "Ta": [2.53]}, "next_atom_beyond_those_A": 3.44, "Voronoi_volume_A3": 11.8}, "nearest_atom_to_that_site_now_A": 1.99, "Sn_to_that_A": 4.38, "over_the_lowest_form_eV": {"r²SCAN": 0.2}}, {"form": "E", "Sn": {"height_A": -1.08, "neighbours_A": {"Cu": [2.55, 2.55, 2.55, 2.6, 2.89, 2.92, 2.98, 3.07], "Ta": [2.85, 2.91, 3.09]}, "next_atom_beyond_those_A": 3.2, "Voronoi_volume_A3": 15.8, "from_the_nearest_Cu_site_A": 0.44, "Bader_charge_e": -0.04}, "emptiest_Cu_site_before_it_was_emptied": {"height_A": -1.2, "neighbours_A": {"Cu": [2.4, 2.41, 2.42, 2.48, 2.5, 2.59, 2.6, 2.63, 2.69], "Ta": [2.67, 2.81]}, "next_atom_beyond_those_A": 3.53, "Voronoi_volume_A3": 12.5}, "nearest_atom_to_that_site_now_A": 1.38, "Sn_to_that_A": 3.82, "host_atoms_well_off_their_sites": 4, "over_the_lowest_form_eV": {"r²SCAN": 0.41}}, {"form": "F", "Sn": {"height_A": -1.12, "neighbours_A": {"Cu": [2.53, 2.59, 2.6, 2.6, 2.63, 2.64, 2.65, 2.78, 3.01], "Ta": [2.86, 2.86, 3.1]}, "next_atom_beyond_those_A": 3.56, "Voronoi_volume_A3": 14.3, "from_the_nearest_Cu_site_A": 0.16, "Bader_charge_e": -0.02}, "emptiest_Cu_site_before_it_was_emptied": {"height_A": -1.23, "neighbours_A": {"Cu": [2.41, 2.45, 2.47, 2.48, 2.53, 2.53, 2.53, 2.54, 2.71], "Ta": [2.57]}, "next_atom_beyond_those_A": 3.13, "Voronoi_volume_A3": 12.4}, "nearest_atom_to_that_site_now_A": 2.08, "Sn_to_that_A": 5.06, "over_the_lowest_form_eV": {"r²SCAN": 0.55}}, {"form": "G", "Sn": {"height_A": -1.17, "neighbours_A": {"Cu": [2.53, 2.57, 2.57, 2.59, 2.65, 2.67, 2.72, 2.72, 2.8], "Ta": [2.79, 2.92, 3.19]}, "next_atom_beyond_those_A": 3.49, "Voronoi_volume_A3": 14.2, "from_the_nearest_Cu_site_A": 0.18, "Bader_charge_e": 0.01}, "emptiest_Cu_site_before_it_was_emptied": {"height_A": -1.23, "neighbours_A": {"Cu": [2.41, 2.45, 2.47, 2.48, 2.53, 2.53, 2.53, 2.54, 2.71], "Ta": [2.57]}, "next_atom_beyond_those_A": 3.13, "Voronoi_volume_A3": 12.4}, "nearest_atom_to_that_site_now_A": 2.15, "Sn_to_that_A": 4.16, "over_the_lowest_form_eV": {"r²SCAN": 0.76}}], "lowest_form_over_the_lowest_state_of_Sn_here_eV": {"r²SCAN": 0.28, "PBEsol": 0.35, "RPBE": 0.34}, "main_hops": [{"hop": 1, "between_forms": ["G", "D"], "atoms_that_move_A": [["Cu", 2.87], ["Cu", 2.71], ["Sn", 2.25], ["Cu", 2.15]], "Sn_at_the_top": {"height_A": -1.08, "neighbours_A": {"Cu": [2.53, 2.55, 2.57, 2.6, 2.65, 2.7, 2.76, 2.83], "Ta": [2.84, 2.94, 3.02]}, "next_atom_beyond_those_A": 3.35, "Voronoi_volume_A3": 14.7, "Bader_charge_e": -0.06}, "top_over_its_two_ends_eV": {"r²SCAN": [0.46, 1.02]}, "top_over_the_lowest_form_eV": {"r²SCAN": 1.22}}, {"hop": 2, "between_forms": ["E", "F"], "atoms_that_move_A": [["Cu", 2.47], ["Cu", 2.2], ["Cu", 1.91], ["Cu", 1.6], ["Cu", 1.31], ["Cu", 1.24], ["Cu", 0.97], ["Cu", 0.94]], "Cu_at_the_top": {"height_A": -1.34, "neighbours_A": {"Cu": [2.31, 2.34, 2.35, 2.35, 2.37, 2.5, 2.51, 2.78, 2.9], "Ta": [2.57]}, "next_atom_beyond_those_A": 3.19, "Voronoi_volume_A3": 11.7, "Bader_charge_e": -0.21}, "top_over_its_two_ends_eV": {"r²SCAN": [0.95, 0.81]}, "top_over_the_lowest_form_eV": {"r²SCAN": 1.36}}], "lowest_route_along_[-101]": {"highest_hop": 2, "migration_barrier_eV": {"r²SCAN": 1.36, "PBEsol": 1.36, "RPBE": 1.08}}, "lowest_route_along_[1-21]": {"highest_hop": 2, "migration_barrier_eV": {"r²SCAN": 1.36, "PBEsol": 1.36, "RPBE": 1.08}}}, {"defect": "Sn as an interstitial, or on a site beside an interstitial Cu atom", "not_calculated": "The learned potential put this defect's forms, and any routes that it found, over 1 eV above another's."}], "result": {"in the perfect crystal": {"carried_in_r²SCAN_by": "Sn in place of Cu, with one Cu vacancy", "activation_energy_eV": {"r²SCAN": 1.68, "PBEsol": 1.77, "RPBE": 1.45}}, "along [-101]": {"carried_in_r²SCAN_by": "Sn in place of Cu, with one Cu vacancy", "activation_energy_eV": {"r²SCAN": 1.64, "PBEsol": 1.71, "RPBE": 1.42}}, "along [1-21]": {"carried_in_r²SCAN_by": "Sn in place of Cu, with one Cu vacancy", "activation_energy_eV": {"r²SCAN": 1.64, "PBEsol": 1.71, "RPBE": 1.42}}, "segregation_energy_eV_negative_if_bound": {"r²SCAN": -0.49, "PBEsol": -0.42, "RPBE": -0.49}, "easiest_top_over_the_lowest_state_in_the_perfect_crystal_eV": {"r²SCAN": 1.15, "PBEsol": 1.28, "RPBE": 0.93}, "easiest_direction_less_the_perfect_crystal_eV": {"r²SCAN": -0.04, "PBEsol": -0.07, "RPBE": -0.04}, "agreement": "In PBEsol the activation energy is lower along the interface. In r²SCAN and RPBE the difference is within 0.05 eV of zero. They span 0.03 eV, or 43% of the largest.", "with_the_segregation_energy_counted": {"about": "That difference plus the segregation energy is the change in the activation energy of the flux of Sn, while it's dilute and in equilibrium with the perfect crystal. A strongly bound one soon fills its sites, and then gains less.", "easiest_direction_less_the_perfect_crystal_eV": {"r²SCAN": -0.52, "PBEsol": -0.49, "RPBE": -0.52}, "agreement": "The methods agree on the sign. In r²SCAN, PBEsol and RPBE that flux has a lower activation energy along the interface. They span 0.03 eV, or 6% of the largest."}, "log10_rates": {"about": "The common logarithm of (kT/h) exp(−E/kT), per second, with that activation energy as E. The prefactor is assumed, and entropies and correlation are left out, so it may be off by a few powers of ten.", "at_100_C": {"easiest direction": {"r²SCAN": -9.3, "PBEsol": -10.2, "RPBE": -6.3, "spread": 3.9}, "perfect crystal": {"r²SCAN": -9.8, "PBEsol": -11.0, "RPBE": -6.7, "spread": 4.3}}, "at_400_C": {"easiest direction": {"r²SCAN": 0.9, "PBEsol": 0.3, "RPBE": 2.5, "spread": 2.2}, "perfect crystal": {"r²SCAN": 0.6, "PBEsol": -0.1, "RPBE": 2.3, "spread": 2.4}}}}, "structures": {"of": "Sn in place of Cu, with one Cu vacancy, at the interface, relaxed in r²SCAN", "cell_A": [[7.5846, 4.379, 0.0], [-2.5282, 8.7579, 0.0], [0.9129, 1.7468, 23.9855]], "interface_at_z_A": 11.99, "symbols": "Ta Ta Ta Ta Ta Ta Ta Ta Ta Ta Cu Cu Cu Cu Cu Cu Cu Cu Cu Cu Cu Cu Cu Cu Ta Ta Ta Ta Ta Ta Ta Ta Ta Ta Ta Ta Ta Ta Ta Ta Ta Ta Ta Ta Ta Ta Ta Ta Ta Ta Ta Ta Ta Ta Cu Cu Cu Cu Cu Cu Cu Cu Cu Cu Cu Cu Cu Cu Cu Cu Cu Cu Cu Cu Cu Cu Cu Cu Cu Cu Cu Cu Cu Cu Cu Cu Cu Cu Cu Cu Cu Cu Cu Cu Cu Cu Cu Cu Cu Cu Cu Cu Cu Cu Cu Cu Cu Cu Cu Cu Cu Cu Cu Cu Cu Cu Cu Cu Cu Cu Cu Cu Cu Cu Cu Cu Cu Cu Cu Cu Cu Cu Cu Cu Cu Cu Sn", "lowest_form_A": [[3.62, 4.77, 20.0], [0.04, 10.9, 20.0], [2.33, 9.19, 20.1], [1.36, 6.51, 20.11], [0.34, 3.87, 20.05], [6.9, 5.65, 20.02], [3.34, 11.82, 20.03], [-0.98, 8.27, 20.04], [5.62, 10.02, 20.08], [4.63, 7.39, 20.05], [4.9, 8.84, 22.41], [6.29, 11.15, 22.4], [5.03, 13.2, 22.3], [6.22, 6.82, 22.32], [1.11, 6.77, 22.62], [0.08, 9.01, 22.3], [1.11, 2.26, 22.24], [7.39, 9.02, 22.46], [2.48, 8.84, 22.6], [1.38, 11.19, 22.22], [2.27, 4.45, 22.22], [3.82, 10.99, 22.42], [5.09, 4.63, 22.24], [3.55, 6.62, 22.31], [6.21, 7.83, 13.15], [5.23, 5.2, 13.07], [5.07, 12.22, 13.18], [3.97, 9.57, 13.21], [2.97, 6.93, 13.18], [1.89, 4.34, 13.16], [0.96, 1.72, 13.09], [1.57, 11.3, 12.97], [0.7, 8.64, 13.16], [-0.34, 6.05, 13.19], [0.3, 3.88, 15.44], [6.89, 5.64, 15.39], [-0.95, 8.26, 15.46], [5.6, 10.01, 15.48], [4.6, 7.38, 15.46], [3.6, 4.75, 15.4], [0.06, 10.89, 15.38], [3.32, 11.77, 15.39], [2.33, 9.14, 15.46], [1.33, 6.51, 15.48], [1.96, 4.33, 17.73], [0.95, 1.7, 17.71], [0.7, 8.71, 17.76], [-0.32, 6.07, 17.8], [6.25, 7.83, 17.76], [5.24, 5.2, 17.71], [1.7, 11.34, 17.71], [4.99, 12.22, 17.75], [3.97, 9.6, 17.79], [2.97, 6.96, 17.79], [5.34, 6.43, 0.51], [-1.0, 4.25, 0.6], [5.38, 10.85, 0.45], [6.61, 4.25, 0.39], [1.55, 4.22, 0.5], [0.27, 6.47, 0.61], [-0.94, 8.68, 0.37], [0.28, 2.06, 0.42], [2.83, 6.4, 0.56], [1.56, 8.66, 0.51], [2.83, 2.1, 0.34], [4.1, 8.61, 0.51], [2.83, 10.82, 0.42], [4.09, 4.26, 0.4], [6.65, 5.72, 2.5], [0.32, 3.52, 2.57], [-0.98, 5.72, 2.6], [5.39, 12.31, 2.48], [2.86, 3.54, 2.5], [1.56, 5.71, 2.6], [0.3, 7.94, 2.58], [1.6, 1.37, 2.47], [4.11, 5.7, 2.56], [2.82, 7.9, 2.57], [1.58, 10.12, 2.52], [5.35, 7.89, 2.59], [4.1, 10.1, 2.52], [5.39, 3.54, 2.48], [1.57, 7.2, 4.65], [2.85, 9.37, 4.61], [4.14, 2.82, 4.57], [2.85, 5.0, 4.6], [5.36, 9.36, 4.64], [4.14, 11.56, 4.56], [5.4, 5.0, 4.56], [4.1, 7.17, 4.63], [-0.95, 7.19, 4.63], [0.36, 0.63, 4.54], [6.65, 7.18, 4.6], [0.34, 9.4, 4.62], [1.62, 2.82, 4.58], [0.31, 5.0, 4.65], [2.83, 6.47, 6.69], [4.12, 8.61, 6.72], [2.88, 10.82, 6.64], [4.13, 4.29, 6.61], [6.66, 8.64, 6.71], [5.39, 10.81, 6.69], [6.7, 4.27, 6.57], [5.4, 6.46, 6.63], [0.33, 6.46, 6.73], [-0.92, 8.65, 6.68], [0.38, 2.1, 6.6], [1.6, 8.66, 6.73], [2.9, 2.1, 6.69], [1.61, 4.29, 6.67], [4.12, 5.79, 8.66], [5.44, 7.92, 8.79], [4.14, 10.04, 8.74], [2.87, 12.34, 8.56], [0.41, 3.54, 8.71], [-0.89, 5.73, 8.81], [5.4, 12.28, 8.71], [6.72, 5.76, 8.58], [1.62, 5.72, 8.81], [0.35, 7.93, 8.81], [1.62, 1.38, 8.71], [2.86, 7.89, 8.86], [1.63, 10.14, 8.82], [2.92, 3.58, 8.74], [5.44, 5.11, 10.52], [6.84, 7.1, 10.75], [5.5, 9.43, 10.96], [1.81, 2.88, 10.82], [0.38, 4.86, 10.88], [-0.98, 7.26, 10.88], [5.34, 13.71, 10.78], [3.06, 5.05, 10.91], [1.46, 7.01, 10.98], [0.22, 9.47, 10.79], [4.33, 7.27, 10.97], [2.6, 9.1, 11.03], [3.65, 11.45, 10.85]], "top_of_the_easiest_route_A": [[3.62, 4.77, 20.0], [0.04, 10.9, 20.0], [2.33, 9.19, 20.1], [1.36, 6.51, 20.11], [0.34, 3.87, 20.05], [6.9, 5.65, 20.02], [3.34, 11.82, 20.03], [-0.98, 8.27, 20.04], [5.62, 10.02, 20.08], [4.63, 7.39, 20.05], [4.9, 8.84, 22.41], [6.29, 11.15, 22.4], [5.03, 13.2, 22.3], [6.22, 6.82, 22.32], [1.11, 6.77, 22.62], [0.08, 9.01, 22.3], [1.11, 2.26, 22.24], [7.39, 9.02, 22.46], [2.48, 8.84, 22.6], [1.38, 11.19, 22.22], [2.27, 4.45, 22.22], [3.82, 10.99, 22.42], [5.09, 4.63, 22.24], [3.55, 6.62, 22.31], [6.13, 7.72, 13.1], [5.26, 5.02, 13.08], [5.01, 12.06, 13.15], [3.84, 9.48, 13.18], [2.97, 6.83, 13.18], [1.95, 4.24, 13.1], [0.92, 1.58, 13.01], [1.62, 11.2, 13.16], [0.68, 8.6, 13.24], [-0.28, 6.02, 13.2], [0.28, 3.82, 15.39], [6.88, 5.57, 15.37], [-0.97, 8.19, 15.47], [5.61, 9.94, 15.47], [4.61, 7.31, 15.44], [3.6, 4.68, 15.41], [0.0, 10.82, 15.41], [3.34, 11.7, 15.44], [2.32, 9.07, 15.5], [1.32, 6.44, 15.48], [1.95, 4.3, 17.72], [0.93, 1.67, 17.71], [0.69, 8.67, 17.78], [-0.32, 6.04, 17.8], [6.24, 7.8, 17.74], [5.24, 5.17, 17.72], [1.69, 11.31, 17.74], [4.99, 12.18, 17.76], [3.97, 9.57, 17.79], [2.97, 6.93, 17.77], [5.34, 6.48, 0.51], [-1.0, 4.3, 0.59], [5.38, 10.9, 0.45], [6.62, 4.3, 0.4], [1.56, 4.27, 0.51], [0.28, 6.52, 0.6], [-0.94, 8.73, 0.37], [0.28, 2.1, 0.42], [2.84, 6.45, 0.56], [1.56, 8.71, 0.5], [2.84, 2.14, 0.34], [4.11, 8.66, 0.51], [2.84, 10.87, 0.42], [4.09, 4.3, 0.4], [6.66, 5.8, 2.52], [0.33, 3.61, 2.56], [-0.97, 5.82, 2.59], [5.39, 12.4, 2.49], [2.87, 3.62, 2.51], [1.58, 5.8, 2.58], [0.31, 8.03, 2.55], [1.6, 1.45, 2.48], [4.12, 5.79, 2.56], [2.84, 8.0, 2.56], [1.59, 10.2, 2.52], [5.36, 7.98, 2.59], [4.11, 10.2, 2.52], [5.39, 3.62, 2.5], [1.59, 7.33, 4.61], [2.87, 9.51, 4.62], [4.14, 2.93, 4.6], [2.88, 5.12, 4.59], [5.38, 9.5, 4.63], [4.14, 11.7, 4.58], [5.42, 5.12, 4.59], [4.13, 7.31, 4.61], [-0.94, 7.33, 4.6], [0.36, 0.75, 4.58], [6.67, 7.31, 4.61], [0.34, 9.52, 4.62], [1.62, 2.94, 4.59], [0.33, 5.13, 4.61], [2.87, 6.65, 6.62], [4.15, 8.8, 6.71], [2.9, 11.02, 6.68], [4.16, 4.43, 6.64], [6.68, 8.81, 6.67], [5.41, 11.0, 6.66], [6.69, 4.42, 6.66], [5.43, 6.63, 6.64], [0.35, 6.66, 6.66], [-0.91, 8.81, 6.7], [0.39, 2.24, 6.65], [1.62, 8.84, 6.7], [2.88, 2.25, 6.69], [1.63, 4.46, 6.62], [4.1, 5.98, 8.6], [5.46, 8.09, 8.8], [4.15, 10.29, 8.73], [2.94, 12.57, 8.8], [0.44, 3.73, 8.65], [-0.83, 5.95, 8.68], [5.43, 12.45, 8.79], [6.73, 5.93, 8.66], [1.63, 5.99, 8.69], [0.38, 8.18, 8.8], [1.63, 1.5, 8.85], [2.86, 8.15, 8.77], [1.68, 10.41, 8.76], [2.9, 3.79, 8.69], [4.09, 3.64, 10.83], [5.22, 5.87, 10.65], [3.51, 11.27, 11.01], [-0.51, 2.94, 10.74], [0.55, 5.15, 10.78], [-0.81, 7.97, 11.04], [4.74, 13.58, 10.89], [2.87, 5.58, 10.8], [1.56, 7.54, 10.91], [0.81, 9.9, 10.91], [4.01, 7.87, 10.94], [-0.7, 11.76, 10.78], [5.61, 9.88, 10.93]]}, "notes_on_the_results": {"doubts": ["For Sn in place of Cu, with one Cu vacancy, at the interface: its highest hop along [-101] moves 8 atoms at once, by 12.6 Å in all, in a cell only 8.8 Å wide, so its barrier may depend on that width.", "For Sn in place of Cu, with one Cu vacancy, at the interface: its highest hop along [1-21] moves 8 atoms at once, by 12.6 Å in all, in a cell only 8.8 Å wide, so its barrier may depend on that width."]}, "run_times": ["search for forms and paths on the learned potential PET-MAD, 15 runs (107 to 138 atoms): 2 to 6,841 s each on 8 vCPUs (AMD EPYC, Intel Xeon).", "search for forms and paths on the learned potential PET-MAD, 2 runs (137 to 139 atoms): 6,584 to 7,920 s each on 16 vCPUs (AMD EPYC).", "force constants on the learned potential PET-MAD, from which DFT's optimiser starts, 12 runs (137 to 138 atoms): 52 to 349 s each on 8 vCPUs (AMD EPYC, Intel Xeon).", "r²SCAN relaxations of forms, paths and saddles in the DFT code, 14 runs (137 to 138 atoms): 24 to 398 s each on one H100.", "r²SCAN single point, with a search for lower electronic states, in the DFT code, 12 runs (137 to 138 atoms): 61 to 72 s each on one H100.", "PBEsol stresses of the perfect crystal, for its lattice, in the DFT code (1 atoms): 4 s on 16 vCPUs (AMD EPYC).", "PBEsol single point, with a search for lower electronic states, in the DFT code, 5 runs (137 to 138 atoms): 29 to 31 s each on one H100.", "RPBE stresses of the perfect crystal, for its lattice, in the DFT code (1 atoms): 5 s on 16 vCPUs (AMD EPYC).", "RPBE single point, with a search for lower electronic states, in the DFT code, 5 runs (137 to 138 atoms): 31 to 39 s each on one H100.", "r²SCAN single point, with a search for lower electronic states, in the DFT code, 2 runs (108 to 138 atoms): 31 to 64 s each on one H200.", "PBEsol single point, with a search for lower electronic states, in the DFT code (138 atoms): 25 s on one H200.", "RPBE single point, with a search for lower electronic states, in the DFT code (138 atoms): 27 s on one H200.", "r²SCAN relaxations of forms, paths and saddles in the DFT code, 5 runs (107 to 108 atoms): 99 to 197 s each on 8 vCPUs (AMD EPYC).", "PBEsol single point, with a search for lower electronic states, in the DFT code, 4 runs (107 to 108 atoms): 311 to 409 s each on 8 vCPUs (AMD EPYC).", "RPBE single point, with a search for lower electronic states, in the DFT code, 4 runs (107 to 108 atoms): 330 to 417 s each on 8 vCPUs (AMD EPYC).", "r²SCAN single point, with a search for lower electronic states, in the DFT code, 5 runs (107 to 108 atoms): 323 to 605 s each on 16 vCPUs (AMD EPYC)."]}